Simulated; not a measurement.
{"formula": "Fr5AuO2Te", "space_group": "P4/mmm", "property": "band gap", "method": {"name": "HSE06, without phonons or spin–orbit coupling, but for the values that name the coupling", "program": "dft", "known_error": "In our tests on 150 semiconductors to which it gave 1 to 4 eV, HSE06 missed the measured gap by 0.3 eV on average, and was up to about 1 eV too narrow in ionic ones."}, "notes": ["The change that spin–orbit coupling makes to the gap is from HSE06 made self-consistent with it.", "In our tests on 16 gaps under 4 eV, HSE06 with the coupling was 0.2 eV narrower than measured on average, and it can be 1 eV narrower in an ionic crystal.", "The remaining notes are on the crystal's structure and ground state.", "Nearly all the compounds of Fr from which the hull is built are copies of like elements' compounds, so a missing competing phase is likelier than usual."], "structure": {"cell": {"a": 6.053, "c": 9.849}, "sites": [["Fr", "1a", 0, 0, 0], ["Fr", "4i", 0, 0.5, 0.2722], ["Au", "1b", 0, 0, 0.5], ["O", "2g", 0, 0, 0.2966], ["Te", "1c", 0.5, 0.5, 0]], "relaxed_in": "r²SCAN+rVV10", "starting_structure": "a guess, made by putting other elements into another crystal's structure, with its cell estimated from like compounds, by learned potentials and a fit to DFT's volumes"}, "values": {"band_gap_eV": 1.8, "gap_type": "indirect, but nearly direct", "valence_top_at": "Z", "conduction_bottom_at": "Γ", "least_direct_gap_eV": 1.83, "least_direct_gap_at": "Γ", "band_gap_with_spin_orbit_eV": 1.75, "gap_type_with_spin_orbit": "indirect", "least_direct_gap_with_spin_orbit_eV": 1.79}, "ground_state": {"method": "r²SCAN+rVV10", "program": "dft", "energy_above_hull_meV_per_atom": 0, "band_gap_eV": 0.85, "band_gap_with_spin_orbit_eV": 0.8, "magnetic_order": "none"}, "run_times": {"this_property": ["HSE06 single point with band energies (9 atoms, 75 k-points, bands at 3 k-points): 33 s on 32 vCPUs (Intel Xeon).", "HSE06 single point (9 atoms, 18 k-points): 13 s on 16 vCPUs (Intel Xeon).", "HSE06+SOC single point (9 atoms, 18 k-points): 3.4 min on 32 vCPUs (AMD EPYC).", "Together these used 2.2 vCPU-hours."]}}